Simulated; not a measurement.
{"material": "Fd-3m Si(100) on Fm-3m RbBr(100)", "family": "junctions of semiconductors and insulators", "design": {"substrate": "RbBr", "film": "Si", "fit": 1}, "method": "One abrupt interface between two stoichiometric slabs in vacuum, at 0 K, with the film strained to the substrate. Indices are on the axes of each space group's standard setting. Each crystal was relaxed beforehand in r²SCAN+rVV10 in VASP. The learned potential PET-MAD ranked its faces and endings, and with D3 chose the arrangement, and but for magnetic metals and some other magnets set the film's thinning and inner displacements and each slab's far face, which DFT holds as they are. r²SCAN+rVV10 in our DFT code (PAW, 480 eV, dipole correction) relaxed up to 6 Å on each side of the interface, and the same atoms of each slab alone, for up to three pairs of endings. The values are those of the pair with the highest work of separation less the cost of its two cuts, which is the potential's less what the bare slabs gain in DFT. Band edges are those of the unstrained bulk crystals in HSE06, plus any spin–orbit shift from r²SCAN in VASP, lined up by the atoms' potentials in each slab's middle, and followed to the interface along any field there.", "check_against_measurements": {"summary": "The valence offsets were compared with published measurements on 103 pairs, whatever face was measured, and the conduction offsets on 40, many of them derived from measured gaps. They were 0.91 and 0.93 eV off (root mean square). Half of the valence offsets were within 0.38 eV, but 19 missed by over 1 eV, and the worst by 3.9 eV. Sorted afterwards, those with a face that is said to be made neutral by a partly filled plane, or with a warning of a field, did no better than predicting no change, and those with a gap of over 6 eV were about 1.2 eV off. The work and the dipole are unchecked. About a fifth of the library was added after this comparison: most of its magnets, ordered alloys and semimetals, every crystal of over 24 atoms, and those with Pr, Nd or a noble gas.", "properties": {"valence offset": {"bar": "missed, with a mean error in a change of 0.92 eV, against a bar of 0.35 and 1.76 for predicting no change", "least_change_taken_as_resolved": "0.95 eV"}, "conduction offset": {"bar": "missed, with a mean error in a change of 0.70 eV, against a bar of 0.35 and 1.42 for predicting no change", "least_change_taken_as_resolved": "0.95 eV"}}}, "known_limit": "Our DFT code often warns that a k-mesh, which is shifted off Γ, lacks the crystal's symmetry. For 107 bulk crystals with that warning, the HSE06 gaps were within 0.1 eV of VASP's. Its effect on the slabs is untested.", "warnings": ["Nothing tests how far the two crystals would react in time, or whether this interface could be grown. Other faces, endings or oxygen contents can give very different values."], "caution": "Some of these results are doubtful; see the notes after them.", "substrate": {"formula": "RbBr", "space_group": "Fm-3m", "lattice_lengths_A": [6.857, 6.857, 6.857], "face": "(100)", "cells_in_the_ending": 1, "outer_planes_before_relaxing": "RbBr, RbBr at 3.4 Å", "on_the_relaxed_bare_face": "each element's outermost atom lies at a depth of 0.0 Å for Br and 0.0 Å for Rb", "hse06_gap_eV": 5.36, "r2scan_rvv10_gap_without_spin_orbit_coupling_eV": 4.85, "spin_orbit_coupling_included": true, "bare_ionisation_energy_eV": 6.37, "bare_electron_affinity_eV": 1.01}, "film": {"formula": "Si", "space_group": "Fd-3m", "lattice_lengths_A": [5.431, 5.431, 5.431], "face": "(100)", "cells_in_the_ending": 1, "outer_planes_before_relaxing": "Si, Si at 1.4 Å, Si at 2.7 Å", "note": "The lattice lengths are the unstrained crystal's, and the bare levels the strained film's.", "hse06_gap_eV": 1.12, "r2scan_rvv10_gap_without_spin_orbit_coupling_eV": 0.72, "spin_orbit_coupling_included": false, "bare_ionisation_energy_eV": 5.35, "bare_electron_affinity_eV": 4.24}, "fit": "8 cells of Si(100) on 5 of RbBr(100), with [010] along [01-3], in 117.5 Å² and 212 atoms; the film is strained by −0.2% and −0.2% in the plane and +0.2% along its normal", "values": {"valence_offset_eV": 2.39, "conduction_offset_eV": -1.85, "work_of_separation_J_per_m2": 0.26, "shortest_distance_across_A": 2.41, "interface_dipole_eV": 1.37, "alignment": "straddling (type I), with the lower conduction edge in Si and the higher valence edge in Si"}, "standard_errors": {}, "definitions": {"valence_offset_eV": "The film's valence edge less the substrate's.", "conduction_offset_eV": "The film's conduction edge less the substrate's.", "work_of_separation_J_per_m2": "The energy to part the interface into two relaxed slabs, with the film still strained.", "shortest_distance_across_A": "The shortest distance between an atom of the substrate and one of the film.", "interface_dipole_eV": "How far joining raises the film's levels against the substrate's, from where a common vacuum level puts them."}, "search": ["the learned potential PET-MAD, with D3's dispersion, relaxed 32 placings, and has a work of separation of 0.23 J/m² for this one", "RbBr ends, before relaxing and in one cell of its face, in RbBr, RbBr at 3.4 Å", "Si ends, before relaxing and in one cell of its face, in Si, Si at 1.4 Å, Si at 2.7 Å", "the far face of Si, away from the interface, is capped with hydrogen, which the count of atoms includes"], "other_endings": [], "bonding": "shortest distance across 2.41 Å (Si–Br, the film's atom first); contacts within 1.17 times their covalent radii and 0.7 Å of both atoms' shortest: Si–Br 0.9 per nm² at 2.41 Å, Si–Rb 4.3 per nm² at 3.49–3.87 Å", "structure": {"cell_A": [[4.848, 9.697, 0.0], [-9.697, 4.848, 0.0], [0.0, 0.0, 57.6]], "symbols": "Rb Br Rb Br Rb Br Rb Br Rb Br Rb Br Rb Br Rb Br Rb Br Rb Br Rb Br Rb Br Rb Br Rb Br Rb Br Rb Br Rb Br Rb Br Rb Br Rb Br Rb Br Rb Br Rb Br Rb Br Rb Br Rb Br Rb Br Rb Br Rb Br Rb Br Si Si Si Si Si Si Si Si Si Si Si Si Si Si Si Si Si H H Si Si Si Si Si Si Si Si Si Si Si Si Si Si Si Si Si H H Si Si Si Si Si Si Si Si Si Si Si Si Si Si Si Si Si H H Si Si Si Si Si Si Si Si Si Si Si Si Si Si Si Si Si H H Si Si Si Si Si Si Si Si Si Si Si Si Si Si Si Si Si H H Si Si Si Si Si Si Si Si Si Si Si Si Si Si Si Si Si H H Si Si Si Si Si Si Si Si Si Si Si Si Si Si Si Si Si H H Si Si Si Si Si Si Si Si Si Si Si Si Si Si Si Si Si H H", "substrate_atoms": 60, "positions_from_the_learned_potential_A": [[-2.42, 7.27, 7.01], [-4.85, 4.85, 7.01], [-4.84, 4.86, 10.42], [-2.43, 7.27, 10.43], [-2.42, 7.27, 13.86], [-4.85, 4.85, 13.86], [-4.85, 4.85, 17.29], [-2.42, 7.27, 17.29], [-2.43, 7.26, 20.72], [-4.89, 4.87, 20.63], [-4.9, 4.82, 24.02], [-2.3, 7.08, 24.06], [-2.42, 12.12, 7.01], [-4.85, 9.7, 7.01], [-4.84, 9.71, 10.42], [-2.43, 12.12, 10.43], [-2.42, 12.12, 13.86], [-4.85, 9.7, 13.86], [-4.85, 9.7, 17.29], [-2.42, 12.12, 17.29], [-2.43, 12.13, 20.74], [-4.86, 9.73, 20.83], [-4.59, 9.54, 24.43], [-2.63, 12.27, 24.11], [-7.27, 7.27, 7.01], [4.85, 9.7, 7.01], [-9.69, 4.86, 10.42], [-7.28, 7.27, 10.43], [-7.27, 7.27, 13.86], [0.0, 0.0, 13.86], [0.0, 0.0, 17.29], [-7.27, 7.27, 17.29], [-7.29, 7.29, 20.72], [4.8, 9.69, 20.76], [-0.0, 0.24, 24.23], [-7.18, 7.42, 24.06], [2.42, 7.27, 7.01], [-0.0, 4.85, 7.01], [0.01, 4.86, 10.42], [2.42, 7.27, 10.43], [2.42, 7.27, 13.86], [0.0, 4.85, 13.86], [0.0, 4.85, 17.29], [2.42, 7.27, 17.29], [2.41, 7.27, 20.69], [0.02, 4.87, 20.81], [-0.13, 4.58, 24.5], [2.28, 7.34, 25.53], [-2.42, 2.42, 7.01], [-0.0, 9.7, 7.01], [0.01, 9.71, 10.42], [-2.43, 2.42, 10.43], [-2.42, 2.42, 13.86], [0.0, 9.7, 13.86], [0.0, 9.7, 17.29], [-2.42, 2.42, 17.29], [-2.44, 2.46, 20.65], [-0.0, 9.68, 20.78], [-0.26, 9.85, 24.31], [-2.57, 2.38, 23.93], [-6.54, 8.51, 49.22], [-6.84, 10.43, 47.92], [1.04, 4.97, 46.56], [-8.08, 8.0, 45.2], [-6.26, 8.6, 43.85], [-6.86, 10.42, 42.49], [1.02, 4.96, 41.13], [-8.07, 7.99, 39.77], [-6.26, 8.6, 38.41], [-6.86, 10.42, 37.05], [1.02, 4.96, 35.69], [-8.07, 7.99, 34.33], [-6.26, 8.6, 32.96], [-6.86, 10.42, 31.54], [1.02, 4.95, 30.13], [-8.1, 7.87, 28.86], [-5.94, 7.69, 28.04], [-6.02, 8.68, 50.59], [-7.94, 8.05, 49.43], [-4.12, 13.36, 49.22], [-9.26, 5.58, 47.92], [3.46, 9.82, 46.56], [-5.65, 12.84, 45.2], [-3.83, 13.45, 43.85], [-9.29, 5.57, 42.49], [3.44, 9.81, 41.13], [-5.65, 12.84, 39.77], [-3.83, 13.45, 38.41], [-9.29, 5.57, 37.05], [3.44, 9.81, 35.69], [-5.65, 12.84, 34.33], [-3.83, 13.45, 32.96], [-9.3, 5.57, 31.67], [3.43, 9.83, 30.35], [3.99, 8.08, 28.87], [-8.97, 4.71, 28.06], [-3.59, 13.53, 50.59], [-5.52, 12.9, 49.43], [-5.33, 4.87, 49.22], [-5.62, 6.8, 47.92], [-7.44, 6.19, 46.56], [-6.86, 4.36, 45.2], [-5.04, 4.96, 43.85], [-5.65, 6.78, 42.49], [-7.47, 6.18, 41.13], [-6.86, 4.36, 39.77], [-5.04, 4.96, 38.41], [-5.65, 6.78, 37.05], [-7.47, 6.18, 35.69], [-6.86, 4.36, 34.33], [-5.04, 4.96, 32.96], [-5.65, 6.78, 31.67], [-7.47, 6.17, 30.37], [-6.81, 4.47, 28.86], [-5.23, 5.54, 27.42], [-4.8, 5.05, 50.59], [-6.73, 4.41, 49.43], [-1.69, 6.09, 49.22], [-1.99, 8.01, 47.92], [-3.81, 7.4, 46.56], [-3.23, 5.57, 45.2], [-1.41, 6.18, 43.85], [-2.01, 7.99, 42.49], [-3.83, 7.39, 41.13], [-3.23, 5.57, 39.77], [-1.41, 6.18, 38.41], [-2.01, 7.99, 37.05], [-3.83, 7.39, 35.69], [-3.23, 5.57, 34.33], [-1.41, 6.18, 32.96], [-2.01, 8.0, 31.67], [-3.83, 7.39, 30.35], [-3.32, 5.63, 28.85], [-1.75, 7.1, 27.99], [-1.17, 6.26, 50.59], [-3.09, 5.62, 49.43], [-2.91, 9.72, 49.22], [-3.2, 11.64, 47.92], [-5.02, 11.04, 46.56], [-4.44, 9.21, 45.2], [-2.62, 9.81, 43.85], [-3.23, 11.63, 42.49], [-5.04, 11.02, 41.13], [-4.44, 9.21, 39.77], [-2.62, 9.81, 38.41], [-3.23, 11.63, 37.05], [-5.04, 11.02, 35.69], [-4.44, 9.21, 34.33], [-2.62, 9.81, 32.96], [-3.22, 11.64, 31.54], [-5.04, 11.01, 30.14], [-4.32, 9.15, 28.85], [-2.4, 9.3, 27.45], [-2.38, 9.89, 50.59], [-4.3, 9.26, 49.43], [0.73, 10.93, 49.22], [-4.41, 3.16, 47.92], [-1.38, 12.25, 46.56], [-0.8, 10.42, 45.2], [1.02, 11.02, 43.85], [-4.44, 3.14, 42.49], [-1.41, 12.24, 41.13], [-0.8, 10.42, 39.77], [1.02, 11.02, 38.41], [-4.44, 3.14, 37.05], [-1.41, 12.24, 35.69], [-0.8, 10.42, 34.33], [1.02, 11.02, 32.96], [-4.43, 3.15, 31.54], [-1.4, 12.22, 30.12], [-0.76, 10.33, 28.85], [1.19, 10.52, 27.51], [1.26, 11.11, 50.59], [-0.67, 10.47, 49.43], [-0.48, 2.45, 49.22], [-0.78, 4.37, 47.92], [-2.6, 3.76, 46.56], [-2.02, 1.94, 45.2], [-0.2, 2.54, 43.85], [-0.8, 4.36, 42.49], [-2.62, 3.75, 41.13], [-2.01, 1.93, 39.77], [-0.2, 2.54, 38.41], [-0.8, 4.36, 37.05], [-2.62, 3.75, 35.69], [-2.01, 1.93, 34.33], [-0.2, 2.54, 32.96], [-0.81, 4.36, 31.54], [-2.61, 3.73, 30.11], [-1.97, 1.83, 28.83], [-0.03, 1.99, 27.43], [0.04, 2.62, 50.59], [-1.88, 1.99, 49.43], [1.94, 7.3, 49.22], [1.65, 9.22, 47.92], [-0.17, 8.61, 46.56], [0.41, 6.78, 45.2], [2.23, 7.39, 43.85], [1.62, 9.21, 42.49], [-0.2, 8.6, 41.13], [0.41, 6.78, 39.77], [2.23, 7.39, 38.41], [1.62, 9.21, 37.05], [-0.2, 8.6, 35.69], [0.41, 6.78, 34.33], [2.23, 7.39, 32.96], [1.62, 9.2, 31.67], [-0.2, 8.62, 30.35], [0.4, 6.88, 28.86], [1.95, 8.25, 27.71], [2.47, 7.47, 50.59], [0.55, 6.84, 49.43]], "relaxed_positions_A": [[-2.42, 7.27, 7.01], [-4.85, 4.85, 7.01], [-4.84, 4.86, 10.42], [-2.43, 7.27, 10.43], [-2.42, 7.27, 13.86], [-4.85, 4.85, 13.86], [-4.85, 4.85, 17.29], [-2.42, 7.27, 17.29], [-2.44, 7.26, 20.74], [-4.89, 4.86, 20.63], [-4.89, 4.8, 24.01], [-2.31, 7.08, 24.1], [-2.42, 12.12, 7.01], [-4.85, 9.7, 7.01], [-4.84, 9.71, 10.42], [-2.43, 12.12, 10.43], [-2.42, 12.12, 13.86], [-4.85, 9.7, 13.86], [-4.85, 9.7, 17.29], [-2.42, 12.12, 17.29], [-2.44, 12.12, 20.73], [-4.87, 9.72, 20.85], [-4.62, 9.55, 24.45], [-2.64, 12.25, 24.11], [-7.27, 7.27, 7.01], [4.85, 9.7, 7.01], [-9.69, 4.86, 10.42], [-7.28, 7.27, 10.43], [-7.27, 7.27, 13.86], [0.0, 0.0, 13.86], [0.0, 0.0, 17.29], [-7.27, 7.27, 17.29], [-7.28, 7.29, 20.74], [4.81, 9.69, 20.74], [0.0, 0.21, 24.19], [-7.18, 7.4, 24.13], [2.42, 7.27, 7.01], [-0.0, 4.85, 7.01], [0.01, 4.86, 10.42], [2.42, 7.27, 10.43], [2.42, 7.27, 13.86], [0.0, 4.85, 13.86], [0.0, 4.85, 17.29], [2.42, 7.27, 17.29], [2.41, 7.27, 20.68], [0.03, 4.88, 20.82], [-0.12, 4.6, 24.49], [2.3, 7.32, 25.53], [-2.42, 2.42, 7.01], [-0.0, 9.7, 7.01], [0.01, 9.71, 10.42], [-2.43, 2.42, 10.43], [-2.42, 2.42, 13.86], [0.0, 9.7, 13.86], [0.0, 9.7, 17.29], [-2.42, 2.42, 17.29], [-2.43, 2.46, 20.65], [0.0, 9.68, 20.77], [-0.24, 9.84, 24.26], [-2.54, 2.37, 23.92], [-6.54, 8.5, 49.19], [-6.83, 10.42, 47.9], [1.04, 4.97, 46.54], [-8.07, 7.99, 45.18], [-6.25, 8.59, 43.82], [-6.86, 10.41, 42.46], [1.02, 4.96, 41.1], [-8.07, 7.99, 39.74], [-6.25, 8.59, 38.38], [-6.86, 10.41, 37.02], [1.02, 4.96, 35.66], [-8.07, 7.99, 34.3], [-6.25, 8.59, 32.94], [-6.86, 10.41, 31.51], [1.01, 4.96, 30.1], [-8.13, 7.88, 28.82], [-5.94, 7.69, 28.04], [-6.01, 8.67, 50.57], [-7.94, 8.04, 49.4], [-4.11, 13.35, 49.19], [-9.26, 5.58, 47.9], [3.47, 9.82, 46.54], [-5.65, 12.84, 45.18], [-3.83, 13.44, 43.82], [-9.28, 5.56, 42.46], [3.44, 9.8, 41.1], [-5.65, 12.83, 39.74], [-3.83, 13.44, 38.38], [-9.28, 5.56, 37.02], [3.44, 9.8, 35.66], [-5.65, 12.83, 34.3], [-3.83, 13.44, 32.94], [-9.29, 5.56, 31.63], [3.41, 9.85, 30.32], [3.99, 8.08, 28.85], [-8.96, 4.73, 28.09], [-3.59, 13.52, 50.57], [-5.51, 12.89, 49.4], [-5.33, 4.87, 49.19], [-5.62, 6.79, 47.9], [-7.44, 6.18, 46.54], [-6.86, 4.35, 45.18], [-5.04, 4.96, 43.82], [-5.65, 6.77, 42.46], [-7.46, 6.17, 41.1], [-6.86, 4.35, 39.74], [-5.04, 4.96, 38.38], [-5.65, 6.77, 37.02], [-7.46, 6.17, 35.66], [-6.86, 4.35, 34.3], [-5.04, 4.96, 32.94], [-5.64, 6.76, 31.64], [-7.47, 6.17, 30.32], [-6.78, 4.46, 28.82], [-5.24, 5.56, 27.39], [-4.8, 5.04, 50.57], [-6.72, 4.4, 49.4], [-1.69, 6.08, 49.19], [-1.98, 8.0, 47.9], [-3.8, 7.39, 46.54], [-3.22, 5.56, 45.18], [-1.4, 6.17, 43.82], [-2.01, 7.99, 42.46], [-3.83, 7.38, 41.1], [-3.22, 5.56, 39.74], [-1.4, 6.17, 38.38], [-2.01, 7.99, 37.02], [-3.83, 7.38, 35.66], [-3.22, 5.56, 34.3], [-1.4, 6.17, 32.94], [-2.02, 7.99, 31.63], [-3.83, 7.39, 30.31], [-3.34, 5.61, 28.8], [-1.77, 7.14, 28.04], [-1.16, 6.25, 50.57], [-3.09, 5.62, 49.4], [-2.9, 9.71, 49.19], [-3.2, 11.64, 47.9], [-5.02, 11.03, 46.54], [-4.44, 9.2, 45.18], [-2.62, 9.8, 43.82], [-3.22, 11.62, 42.46], [-5.04, 11.02, 41.1], [-4.43, 9.2, 39.74], [-2.62, 9.8, 38.38], [-3.22, 11.62, 37.02], [-5.04, 11.02, 35.66], [-4.43, 9.2, 34.3], [-2.62, 9.8, 32.94], [-3.21, 11.63, 31.51], [-5.04, 11.02, 30.11], [-4.31, 9.17, 28.8], [-2.39, 9.31, 27.43], [-2.38, 9.89, 50.57], [-4.3, 9.25, 49.4], [0.73, 10.93, 49.19], [-4.41, 3.15, 47.9], [-1.38, 12.24, 46.54], [-0.8, 10.41, 45.18], [1.02, 11.02, 43.82], [-4.43, 3.14, 42.46], [-1.4, 12.23, 41.1], [-0.8, 10.41, 39.74], [1.02, 11.02, 38.38], [-4.43, 3.14, 37.02], [-1.4, 12.23, 35.66], [-0.8, 10.41, 34.3], [1.02, 11.02, 32.94], [-4.43, 3.14, 31.51], [-1.39, 12.22, 30.09], [-0.73, 10.33, 28.81], [1.18, 10.53, 27.44], [1.26, 11.1, 50.57], [-0.66, 10.46, 49.4], [-0.48, 2.44, 49.19], [-0.77, 4.36, 47.9], [-2.59, 3.76, 46.54], [-2.01, 1.93, 45.18], [-0.19, 2.53, 43.82], [-0.8, 4.35, 42.46], [-2.62, 3.74, 41.1], [-2.01, 1.92, 39.74], [-0.19, 2.53, 38.38], [-0.8, 4.35, 37.02], [-2.62, 3.74, 35.66], [-2.01, 1.92, 34.3], [-0.19, 2.53, 32.94], [-0.81, 4.35, 31.51], [-2.61, 3.73, 30.08], [-2.01, 1.82, 28.8], [-0.04, 1.98, 27.45], [0.05, 2.61, 50.57], [-1.88, 1.98, 49.4], [1.95, 7.29, 49.19], [1.65, 9.21, 47.9], [-0.17, 8.6, 46.54], [0.41, 6.78, 45.18], [2.23, 7.38, 43.82], [1.63, 9.2, 42.46], [-0.19, 8.59, 41.1], [0.41, 6.77, 39.74], [2.23, 7.38, 38.38], [1.63, 9.2, 37.02], [-0.19, 8.59, 35.66], [0.41, 6.77, 34.3], [2.23, 7.38, 32.94], [1.62, 9.19, 31.65], [-0.2, 8.64, 30.32], [0.4, 6.88, 28.83], [1.94, 8.28, 27.7], [2.47, 7.46, 50.57], [0.55, 6.83, 49.4]], "largest_force_eV_per_A": 0.034}, "notes_on_the_results": {"warnings": ["The joined cell has rearranged, moving an atom of Br in RbBr by 1.4 Å, and another search could end elsewhere."]}, "run_times": ["structure search with the learned potential PET-MAD and D3 (212 atoms): 578 s on 16 vCPUs (AMD EPYC).", "r²SCAN+rVV10 potentials and edges of a bulk crystal in our DFT code, 2 runs (2 atoms): 4 to 5 s each on 16 vCPUs (AMD EPYC, Intel Xeon).", "HSE06 band edges of a bulk crystal in our DFT code, 2 runs (2 atoms): 5 to 6 s each on 16 vCPUs (AMD EPYC, Intel Xeon).", "r²SCAN+rVV10 relaxation of a slab in our DFT code, 3 runs (60 to 212 atoms): 35 to 515 s each on 16 vCPUs (AMD EPYC, Intel Xeon).", "r²SCAN+rVV10 single point of a slab in our DFT code, 3 runs (60 to 212 atoms): 61 to 121 s each on 16 vCPUs (Intel Xeon)."]}